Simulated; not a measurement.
{"material": "Pm-3m SrTl(111) on R-3c Ga₂O₃(0001)", "family": "metals on semiconductors and insulators", "design": {"substrate": "Ga2O3 R-3c", "film": "SrTl", "fit": 1}, "method": "One abrupt interface between two stoichiometric slabs in vacuum, at 0 K, with the film strained to the substrate. Indices are on the axes of each space group's standard setting. Each crystal was relaxed beforehand in r²SCAN+rVV10 in VASP. The learned potential PET-MAD ranked its faces and endings, and with D3 chose the arrangement, and but for magnetic metals and some other magnets set the film's thinning and inner displacements and each slab's far face, which DFT holds as they are. r²SCAN+rVV10 in our DFT code (PAW, 480 eV, dipole correction) relaxed up to 6 Å on each side of the interface, and the same atoms of each slab alone, for up to three pairs of endings. The values are those of the pair with the highest work of separation less the cost of its two cuts, which is the potential's less what the bare slabs gain in DFT. Band edges are those of the unstrained bulk crystals in HSE06, plus any spin–orbit shift from r²SCAN in VASP, lined up by the atoms' potentials in each slab's middle, and followed to the interface along any field there.", "check_against_measurements": {"summary": "The barriers were compared with published measurements on 249 pairs, whatever face was measured and with a pair's two barriers related by its measured gap, and were 0.45 eV off for electrons and 0.53 for holes (root mean square), with the largest misses on wide gaps. Their differences between two substrates under one metal beat predicting none, though for electrons only narrowly without the gaps of over 5 eV, but those between two metals on one substrate didn't: they were 0.44 eV off against 0.38, though 70% of those measured at 0.2 eV or more had the right sign. The works were compared with those of 62 pairs, mostly from liquid drops on ceramics or glass and then raised by 28% (the median by which the solid metals' calculated surface energies exceed their liquids' measured surface tensions), and were 0.76 J/m² too high on average, most of all on nitrides, SiC and diamond, and their differences were worse than predicting none (1.04 against 0.54 J/m²). The dipole is unchecked. Where two metals' barriers were calculated to differ by 0.65 eV or more, the measured difference was typically a third of that, so a ranking of metals is the calculation's, and may not hold in real contacts. The 25 electron barriers that were calculated at 0.6 eV or less, with 1.5 eV or more for holes, were 0.5 eV too low on average. About a fifth of the library was added after this comparison: most of its magnets, ordered alloys and semimetals, every crystal of over 24 atoms, and those with Pr, Nd or a noble gas. Eleven electron barriers with those metals, seven of them Cr's, were then 0.77 eV off, or 0.43 without Cr on BN, which was 2.2 eV too low. Three more were stopped unfinished.", "properties": {"electron barrier": {"bar": "missed, with an error in a change of substrate of 0.63 eV, against a bar of 0.40 and 1.31 for predicting no change", "least_change_taken_as_resolved": "0.65 eV"}, "hole barrier": {"bar": "missed, with an error in a change of substrate of 0.80 eV, against a bar of 0.40 and 1.71 for predicting no change", "least_change_taken_as_resolved": "0.8 eV"}}, "failed": {"a barrier's change between two metals on one substrate": "an error of 0.44 eV, against a bar of 0.40 and 0.38 for predicting no change", "work of separation": "an error in a change of 1.04 J/m², against a bar of 0.45 and 0.54 for predicting no change"}}, "known_limit": "Against measurements of liquid metals on crystals with a gap, this method's works of separation did worse than predicting no change. They are those of ideal, clean faces, and can be many times the measured ones, above all on diamond, SiC and nitrides. Our DFT code often warns that a k-mesh, which is shifted off Γ, lacks the crystal's symmetry. For 107 bulk crystals with that warning, the HSE06 gaps were within 0.1 eV of VASP's. Its effect on the slabs is untested.", "warnings": ["Nothing tests how far the two crystals would react in time, or whether this interface could be grown. Other faces, endings or oxygen contents can give very different values."], "caution": "Some of these results are doubtful; see the notes after them.", "substrate": {"formula": "Ga2O3", "space_group": "R-3c", "lattice_lengths_A": [4.985, 4.985, 13.421], "face": "(0001)", "cells_in_the_ending": 1, "outer_planes_before_relaxing": "Ga, O₃ at 0.8 Å, Ga at 1.6 Å, Ga at 2.2 Å", "on_the_relaxed_bare_face": "each element's outermost atom lies at a depth of 0.0 Å for Ga and 0.1 Å for O", "hse06_gap_eV": 4.63, "r2scan_rvv10_gap_without_spin_orbit_coupling_eV": 3.53, "spin_orbit_coupling_included": true, "bare_ionisation_energy_eV": 7.95, "bare_electron_affinity_eV": 3.31}, "film": {"formula": "SrTl", "space_group": "Pm-3m", "lattice_lengths_A": [4.033, 4.033, 4.033], "face": "(111)", "cells_in_the_ending": 1, "outer_planes_before_relaxing": "Sr, Tl at 1.2 Å, Sr at 2.3 Å", "on_the_relaxed_bare_face": "each element's outermost atom lies at a depth of 0.0 Å for Sr and 1.1 Å for Tl", "note": "The lattice lengths are the unstrained crystal's, and the bare levels the strained film's.", "bare_work_function_eV": 2.51}, "fit": "3 cells of SrTl(111) on 4 of Ga₂O₃(0001), with [1-21] along [1-210], in 86.1 Å² and 190 atoms; the film is strained by +0.9% and +0.9% in the plane and −0.1% along its normal", "values": {"electron_barrier_eV": 0.69, "hole_barrier_eV": 3.94, "work_of_separation_J_per_m2": 1.84, "shortest_distance_across_A": 2.47, "interface_dipole_eV": -1.5}, "standard_errors": {}, "definitions": {"electron_barrier_eV": "The substrate's conduction edge less the Fermi level.", "hole_barrier_eV": "The Fermi level less the substrate's valence edge.", "work_of_separation_J_per_m2": "The energy to part the interface into two relaxed slabs, with the film still strained.", "shortest_distance_across_A": "The shortest distance between an atom of the substrate and one of the film.", "interface_dipole_eV": "How far joining raises the film's levels against the substrate's, from where a common vacuum level puts them."}, "search": ["the learned potential PET-MAD, with D3's dispersion, relaxed 32 placings of 2 pairs of endings, and has a work of separation of 1.93 J/m² for this one", "Ga₂O₃ ends, before relaxing and in one cell of its face, in Ga, O₃ at 0.8 Å, Ga at 1.6 Å, Ga at 2.2 Å", "SrTl ends, before relaxing and in one cell of its face, in Sr, Tl at 1.2 Å, Sr at 2.3 Å"], "other_endings": ["in the same DFT with SrTl ending in Tl, Sr at 1.2 Å, Tl at 2.3 Å, which ranks 0.22 J/m² behind: electron barrier 0.43 eV, hole barrier 4.20 eV, dipole −0.24 eV and work of separation 1.63 J/m², with a bare work function of 3.50 eV for SrTl and Sr–O nearest across (its joined cell's furthest atom, of Tl, moved 2.58 Å; less sure, for a rearranged joined cell and a slab that may have changed form)"], "bonding": "shortest distance across 2.47 Å (Sr–O, the film's atom first); contacts within 1.17 times their covalent radii and 0.7 Å of both atoms' shortest: Sr–O 10.5 per nm² at 2.47–2.56 Å, Sr–Ga 9.3 per nm² at 2.81–3.14 Å, Tl–Ga 3.5 per nm² at 2.96 Å", "structure": {"cell_A": [[9.971, 0.0, 0.0], [-4.985, 8.635, 0.0], [0.0, 0.0, 43.2]], "symbols": "Ga O O O Ga Ga O O O Ga Ga O O O Ga Ga O O O Ga Ga O O O Ga Ga O O O Ga Ga O O O Ga Ga O O O Ga Ga O O O Ga Ga O O O Ga Ga O O O Ga Ga O O O Ga Ga O O O Ga Ga O O O Ga Ga O O O Ga Ga O O O Ga Ga O O O Ga Ga O O O Ga Ga O O O Ga Ga O O O Ga Ga O O O Ga Ga O O O Ga Ga O O O Ga Ga O O O Ga Ga O O O Ga Ga O O O Ga Ga O O O Ga Ga O O O Ga Ga O O O Ga Ga O O O Ga Ga O O O Ga Ga O O O Ga Tl Sr Tl Sr Tl Sr Tl Sr Tl Sr Tl Sr Tl Sr Tl Sr Tl Sr Tl Sr Tl Sr Tl Sr Tl Sr Tl Sr Tl Sr", "substrate_atoms": 160, "positions_from_the_learned_potential_A": [[-0.0, 2.88, 7.57], [1.77, 2.94, 7.71], [-0.94, 4.38, 7.71], [4.15, 1.32, 7.71], [2.49, 1.44, 8.6], [2.49, 4.32, 8.95], [3.26, 2.78, 9.95], [0.95, 1.43, 9.95], [3.27, 0.11, 9.95], [-0.0, 2.88, 10.8], [2.49, 1.44, 11.37], [-0.76, 1.57, 12.2], [1.51, 2.88, 12.2], [-0.76, 4.19, 12.2], [2.49, 4.32, 13.02], [-0.0, 2.88, 13.61], [0.76, 1.31, 14.43], [0.98, 4.32, 14.43], [3.25, 3.01, 14.43], [2.49, 1.44, 15.26], [2.49, 4.32, 15.85], [1.74, 0.13, 16.67], [4.01, 1.44, 16.67], [1.74, 2.75, 16.67], [-0.0, 2.88, 17.5], [2.49, 1.44, 18.08], [0.8, 4.19, 18.9], [-1.54, 2.92, 18.9], [0.74, 1.53, 18.9], [2.52, 4.37, 19.76], [0.0, 2.88, 20.09], [1.61, 2.93, 21.26], [-0.85, 4.24, 21.26], [4.18, 1.3, 21.17], [2.52, 1.4, 22.26], [2.52, 4.37, 22.59], [3.23, 2.82, 23.37], [0.87, 1.44, 23.46], [3.37, 0.07, 23.5], [0.0, 2.88, 22.54], [-2.49, 7.2, 7.57], [-0.73, 7.26, 7.71], [1.55, 0.06, 7.71], [1.66, 5.63, 7.71], [-0.0, 5.76, 8.6], [4.98, 0.0, 8.95], [0.77, 7.09, 9.95], [-1.54, 5.75, 9.95], [0.78, 4.42, 9.95], [-2.49, 7.2, 10.8], [-0.0, 5.76, 11.37], [-3.25, 5.89, 12.2], [-0.98, 7.2, 12.2], [-3.25, 8.51, 12.2], [-0.0, 8.64, 13.02], [-2.49, 7.2, 13.61], [-1.74, 5.63, 14.43], [-1.51, 8.64, 14.43], [0.76, 7.33, 14.43], [-0.0, 5.76, 15.26], [-0.0, 8.64, 15.85], [-0.76, 4.45, 16.67], [1.51, 5.76, 16.67], [-0.76, 7.07, 16.67], [-2.49, 7.2, 17.5], [-0.0, 5.76, 18.08], [-1.74, 8.5, 18.93], [-3.98, 7.18, 18.94], [-1.72, 5.85, 18.97], [0.0, 8.63, 19.69], [-2.47, 7.19, 20.36], [-0.72, 7.28, 21.17], [-3.45, 8.63, 21.22], [1.73, 5.65, 21.22], [0.02, 5.79, 22.26], [4.99, 0.0, 22.41], [0.75, 7.2, 23.5], [-1.56, 5.7, 23.38], [0.81, 4.35, 23.46], [-2.43, 7.14, 24.12], [4.99, 2.88, 7.57], [6.75, 2.94, 7.71], [4.05, 4.38, 7.71], [9.14, 1.32, 7.71], [7.48, 1.44, 8.6], [7.48, 4.32, 8.95], [8.24, 2.78, 9.95], [5.94, 1.43, 9.95], [8.25, 0.11, 9.95], [4.98, 2.88, 10.8], [7.48, 1.44, 11.37], [4.23, 1.57, 12.2], [6.5, 2.88, 12.2], [4.23, 4.19, 12.2], [7.48, 4.32, 13.02], [4.99, 2.88, 13.61], [5.74, 1.31, 14.43], [5.97, 4.32, 14.43], [8.23, 3.01, 14.43], [7.48, 1.44, 15.26], [7.48, 4.32, 15.85], [6.72, 0.13, 16.67], [8.99, 1.44, 16.67], [6.72, 2.75, 16.67], [4.99, 2.88, 17.5], [7.48, 1.44, 18.08], [5.71, 4.18, 18.94], [3.44, 2.88, 18.97], [5.74, 1.58, 18.93], [7.42, 4.32, 19.76], [4.97, 2.86, 20.36], [6.71, 2.99, 21.22], [4.0, 4.34, 21.18], [-0.75, 1.46, 21.26], [7.44, 1.44, 22.26], [7.43, 4.31, 22.59], [8.29, 2.84, 23.46], [5.86, 1.37, 23.5], [8.31, 0.11, 23.38], [4.91, 2.86, 24.12], [2.49, 7.2, 7.57], [4.26, 7.26, 7.71], [6.54, 0.06, 7.71], [6.65, 5.63, 7.71], [4.98, 5.76, 8.6], [9.97, 0.0, 8.95], [5.75, 7.09, 9.95], [3.44, 5.75, 9.95], [5.76, 4.42, 9.95], [2.49, 7.2, 10.8], [4.99, 5.76, 11.37], [1.74, 5.89, 12.2], [4.01, 7.2, 12.2], [1.74, 8.51, 12.2], [4.99, 8.64, 13.02], [2.49, 7.2, 13.61], [3.25, 5.63, 14.43], [3.47, 8.64, 14.43], [5.74, 7.33, 14.43], [4.99, 5.76, 15.26], [4.99, 8.64, 15.85], [4.23, 4.45, 16.67], [6.5, 5.76, 16.67], [4.23, 7.07, 16.67], [2.49, 7.2, 17.5], [4.99, 5.76, 18.08], [3.27, 8.54, 18.97], [0.99, 7.2, 18.93], [3.26, 5.91, 18.94], [-4.95, 8.59, 19.76], [2.49, 7.22, 20.36], [4.25, 7.32, 21.18], [6.52, 0.05, 21.18], [6.71, 5.61, 21.18], [4.99, 5.76, 22.09], [-4.95, 8.59, 22.59], [5.77, 7.1, 23.47], [3.43, 5.76, 23.47], [5.76, 4.41, 23.47], [2.51, 7.27, 24.12], [0.01, 2.88, 35.63], [6.65, 2.88, 34.82], [8.32, 0.0, 33.87], [-0.0, 2.87, 32.34], [6.65, 2.87, 31.2], [3.31, 8.59, 30.1], [-0.0, 2.88, 29.07], [6.78, 2.87, 27.72], [3.19, 8.38, 26.75], [0.0, 2.88, 25.32], [5.0, 5.76, 35.63], [1.67, 5.76, 34.82], [3.33, 2.88, 33.87], [4.98, 5.75, 32.34], [1.66, 5.75, 31.2], [3.36, 2.87, 30.09], [4.99, 5.74, 28.8], [1.59, 5.63, 27.73], [3.6, 2.89, 26.75], [4.99, 5.76, 25.35], [5.0, 0.0, 35.63], [1.67, 0.0, 34.82], [-1.65, 5.76, 33.87], [-0.0, 8.63, 32.34], [-3.32, 8.63, 31.2], [-1.68, 5.78, 30.09], [0.01, 8.63, 28.83], [1.59, 0.11, 27.73], [-1.81, 5.99, 26.75], [0.0, 8.63, 25.41]], "relaxed_positions_A": [[-0.0, 2.88, 7.57], [1.77, 2.94, 7.71], [-0.94, 4.38, 7.71], [4.15, 1.32, 7.71], [2.49, 1.44, 8.6], [2.49, 4.32, 8.95], [3.26, 2.78, 9.95], [0.95, 1.43, 9.95], [3.27, 0.11, 9.95], [-0.0, 2.88, 10.8], [2.49, 1.44, 11.37], [-0.76, 1.57, 12.2], [1.51, 2.88, 12.2], [-0.76, 4.19, 12.2], [2.49, 4.32, 13.02], [0.0, 2.88, 13.61], [0.76, 1.31, 14.43], [0.98, 4.32, 14.43], [3.25, 3.01, 14.43], [2.49, 1.44, 15.26], [2.49, 4.32, 15.85], [1.74, 0.13, 16.67], [4.01, 1.44, 16.67], [1.74, 2.75, 16.67], [0.0, 2.88, 17.5], [2.49, 1.44, 18.08], [0.8, 4.19, 18.88], [-1.54, 2.92, 18.88], [0.74, 1.53, 18.88], [2.52, 4.37, 19.76], [0.0, 2.88, 20.08], [1.61, 2.94, 21.22], [-0.85, 4.24, 21.22], [4.17, 1.3, 21.13], [2.52, 1.4, 22.25], [2.52, 4.37, 22.58], [3.25, 2.82, 23.32], [0.87, 1.44, 23.42], [3.37, 0.06, 23.45], [0.0, 2.88, 22.53], [-2.49, 7.2, 7.57], [-0.73, 7.26, 7.71], [1.55, 0.06, 7.71], [1.66, 5.63, 7.71], [-0.0, 5.76, 8.6], [4.98, 0.0, 8.95], [0.77, 7.09, 9.95], [-1.54, 5.75, 9.95], [0.78, 4.42, 9.95], [-2.49, 7.2, 10.8], [-0.0, 5.76, 11.37], [-3.25, 5.89, 12.2], [-0.98, 7.2, 12.2], [-3.25, 8.51, 12.2], [0.0, 8.64, 13.02], [-2.49, 7.2, 13.61], [-1.74, 5.63, 14.43], [-1.51, 8.64, 14.43], [0.76, 7.33, 14.43], [0.0, 5.76, 15.26], [0.0, 8.64, 15.85], [-0.76, 4.45, 16.67], [1.51, 5.76, 16.67], [-0.76, 7.07, 16.67], [-2.49, 7.2, 17.5], [0.0, 5.76, 18.08], [-1.74, 8.49, 18.9], [-3.99, 7.18, 18.91], [-1.72, 5.85, 18.94], [0.0, 8.64, 19.69], [-2.47, 7.19, 20.36], [-0.72, 7.28, 21.13], [-3.45, 8.64, 21.18], [1.72, 5.65, 21.18], [0.02, 5.8, 22.25], [4.99, 0.0, 22.39], [0.76, 7.2, 23.45], [-1.58, 5.72, 23.32], [0.81, 4.35, 23.42], [-2.44, 7.15, 24.16], [4.99, 2.88, 7.57], [6.75, 2.94, 7.71], [4.05, 4.38, 7.71], [9.14, 1.32, 7.71], [7.48, 1.44, 8.6], [7.48, 4.32, 8.95], [8.24, 2.78, 9.95], [5.94, 1.43, 9.95], [8.25, 0.11, 9.95], [4.98, 2.88, 10.8], [7.48, 1.44, 11.37], [4.23, 1.57, 12.2], [6.5, 2.88, 12.2], [4.23, 4.19, 12.2], [7.48, 4.32, 13.02], [4.99, 2.88, 13.61], [5.74, 1.31, 14.43], [5.97, 4.32, 14.43], [8.23, 3.01, 14.43], [7.48, 1.44, 15.26], [7.48, 4.32, 15.85], [6.72, 0.13, 16.67], [8.99, 1.44, 16.67], [6.72, 2.75, 16.67], [4.99, 2.88, 17.5], [7.48, 1.44, 18.08], [5.72, 4.18, 18.91], [3.44, 2.88, 18.94], [5.73, 1.58, 18.9], [7.42, 4.31, 19.76], [4.96, 2.86, 20.36], [6.71, 2.99, 21.18], [4.0, 4.35, 21.14], [-0.75, 1.46, 21.22], [7.43, 1.43, 22.25], [7.42, 4.32, 22.58], [8.29, 2.84, 23.42], [5.85, 1.37, 23.45], [8.3, 0.09, 23.31], [4.92, 2.86, 24.16], [2.49, 7.2, 7.57], [4.26, 7.26, 7.71], [6.54, 0.06, 7.71], [6.65, 5.63, 7.71], [4.98, 5.76, 8.6], [9.97, 0.0, 8.95], [5.75, 7.09, 9.95], [3.44, 5.75, 9.95], [5.76, 4.42, 9.95], [2.49, 7.2, 10.8], [4.99, 5.76, 11.37], [1.74, 5.89, 12.2], [4.01, 7.2, 12.2], [1.74, 8.51, 12.2], [4.99, 8.64, 13.02], [2.49, 7.2, 13.61], [3.25, 5.63, 14.43], [3.47, 8.64, 14.43], [5.74, 7.33, 14.43], [4.99, 5.76, 15.26], [4.99, 8.64, 15.85], [4.23, 4.45, 16.67], [6.5, 5.76, 16.67], [4.23, 7.07, 16.67], [2.49, 7.2, 17.5], [4.99, 5.76, 18.08], [3.27, 8.53, 18.94], [0.99, 7.2, 18.89], [3.25, 5.91, 18.91], [-4.95, 8.59, 19.76], [2.49, 7.22, 20.36], [4.26, 7.32, 21.14], [6.52, 0.05, 21.13], [6.7, 5.61, 21.14], [4.99, 5.76, 22.09], [-4.96, 8.58, 22.57], [5.78, 7.09, 23.43], [3.44, 5.78, 23.43], [5.74, 4.4, 23.43], [2.51, 7.27, 24.16], [0.01, 2.87, 35.62], [6.65, 2.87, 34.81], [8.31, -0.01, 33.87], [-0.01, 2.86, 32.33], [6.64, 2.86, 31.19], [3.29, 8.57, 30.13], [-0.01, 2.86, 29.02], [6.77, 2.87, 27.76], [3.22, 8.43, 26.79], [-0.0, 2.87, 25.34], [4.99, 5.75, 35.62], [1.66, 5.75, 34.81], [3.32, 2.87, 33.87], [4.98, 5.74, 32.33], [1.66, 5.74, 31.19], [3.36, 2.86, 30.13], [4.99, 5.75, 28.79], [1.6, 5.64, 27.77], [3.55, 2.9, 26.79], [4.99, 5.76, 25.35], [4.99, -0.01, 35.62], [1.66, -0.01, 34.81], [-1.66, 5.75, 33.87], [-0.01, 8.62, 32.33], [-3.33, 8.62, 31.19], [-1.69, 5.77, 30.13], [-0.01, 8.63, 28.83], [1.6, 0.1, 27.77], [-1.78, 5.95, 26.79], [0.0, 8.64, 25.41]], "largest_force_eV_per_A": 0.02}, "notes_on_the_results": {"warnings": ["The joined cell has rearranged, moving an atom of Ga in Ga₂O₃ by 1.7 Å, and another search could end elsewhere."]}, "run_times": ["structure search with the learned potential PET-MAD and D3 (190 atoms): 616 s on 16 vCPUs (AMD EPYC).", "r²SCAN+rVV10 potentials and edges of a bulk crystal in our DFT code (10 atoms): 5 s on 16 vCPUs (AMD EPYC).", "HSE06 band edges of a bulk crystal in our DFT code (10 atoms): 7 s on 16 vCPUs (AMD EPYC).", "r²SCAN+rVV10 relaxation of a slab in our DFT code, 5 runs (30 to 190 atoms): 13 to 1,178 s each on 16 vCPUs (AMD EPYC, Intel Xeon).", "r²SCAN+rVV10 single point of a slab in our DFT code, 2 runs (190 atoms): 234 to 267 s each on 60 vCPUs (Intel Xeon).", "r²SCAN+rVV10 single point of a slab in our DFT code, 3 runs (30 to 160 atoms): 41 to 364 s each on 16 vCPUs (Intel Xeon)."]}